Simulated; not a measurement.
{"formula": "La6FeGe2S14", "space_group": "P3", "property": "surface energy and band edges", "of": {"face": "(0 0 0 1)", "terminations": ["Ge, with 3 S at 0.87 Å beneath it as cut", "S, with 3 La at 1.25 Å beneath it as cut"]}, "method": {"name": "r²SCAN on a slab", "program": "dft"}, "notes": ["The cut isn't flat, but goes round some atoms.", "The cut breaks 9.7 La–S (3.06 to 3.28 Å) and 2.2 Ge–S (2.18 Å) bonds per nm², for the two new faces together.", "The slab's two sides differ, so its energy and stress are their means, and any pair of numbers is in the order of the terminations.", "The slab is bare and stoichiometric. A learned potential (PET-OMat) chose its cut.", "The remaining notes are on the crystal's structure and ground state.", "r²SCAN can choose the wrong magnetic order, or give one to a crystal that really has none."], "caution": "Some of these results are doubtful; see the notes after them.", "structure": {"cell": {"a": 10.355, "c": 5.854}, "sites": [["La", "3d", 0.1264, 0.3551, 0], ["La", "3d", 0.356, 0.2306, 0.4972], ["Fe", "1a", 0, 0, 0.7313], ["Ge", "1b", "1/3", "2/3", 0.585], ["Ge", "1c", "2/3", "1/3", 0.0785], ["S", "1b", "1/3", "2/3", 0.2126], ["S", "1c", "2/3", "1/3", 0.7066], ["S", "3d", 0.0837, 0.2403, 0.4973], ["S", "3d", 0.1075, 0.5853, 0.732], ["S", "3d", 0.2403, 0.1541, 0.9681], ["S", "3d", 0.5207, 0.1079, 0.2267]], "relaxed_in": "r²SCAN", "starting_structure": "a guess, made by putting other elements into another crystal's structure, and relaxing or resizing it with learned potentials", "slab": {"atoms": 69, "thickness_A": 17.6, "surface_cell": {"a": 10.31, "b": 10.36, "gamma": 60.4}}}, "values": {"mean_surface_energy_J_per_m2": null, "ionisation_energy_eV": null, "electron_affinity_eV": null}, "ground_state": {"method": "r²SCAN", "program": "dft", "energy_above_hull_meV_per_atom": 0, "magnetic_order": "ferromagnetic", "kind_of_order_is_decided_in_this_method": false}, "notes_on_the_results": {"notes": ["As cut, the slab has an electric field inside, from a polar cut or from charge that passes between its sides, and it wasn't relaxed. Another termination of this face needn't have one. Such a field tilts a slab's levels, and makes its energy depend on its thickness. So its figures are unreliable, and none is given as a value.", "The remaining notes are on the crystal's structure and ground state.", "The magnetic order is undecided, since the lowest states are too close to rank with confidence.", "A distortion to a lower symmetry strains the crystal by up to 0.5% and shifts atoms by up to 0.04 Å, which is averaged out in the structure that is given.", "Without a U, the gap in r²SCAN of a compound with moments on an open d shell can be several times too narrow."], "on_the_method": {"known_error": "None applies, since it gives no value."}}, "run_times": {"this_property": ["The learned potential PET-OMat, first guess at the structure, which DFT may not use (23 atoms): 8 s on 4 vCPUs (AMD EPYC).", "The learned potential PET-OMat, screening and relaxations of candidate slabs, 5 runs: from 59 s (at most 96 atoms, 1 face) to 5.0 min (at most 96 atoms, 12 faces) on 16 vCPUs, summing to 13 min.", "r²SCAN single point, 25 runs (spin-polarised): from 60 s (46 atoms, 36 k-points) to 41 min (138 atoms, 9 k-points, cell with vacuum) on 16 vCPUs, summing to 3.6 h.", "r²SCAN single point, 7 runs (spin-polarised): from 5.8 min (46 atoms, 240 k-points) to 41 min (138 atoms, 24 k-points, cell with vacuum) on 32 vCPUs (Intel Xeon), summing to 2.8 h.", "r²SCAN relaxation in a fixed cell, 4 runs (spin-polarised, cell with vacuum): from 4.1 min (92 atoms, 6 k-points, 6 steps) to 13 min (92 atoms, 6 k-points, 10 steps) on 16 vCPUs, summing to 33 min.", "r²SCAN relaxation in a fixed cell, 2 runs (138 atoms, 6 k-points, spin-polarised, cell with vacuum): 13 min (6 steps) and 16 min (7 steps) on 32 vCPUs (Intel Xeon).", "r²SCAN relaxation in a fixed cell, unfinished (138 atoms, 12 k-points, spin-polarised, cell with vacuum): 11 h on 32 vCPUs (Intel Xeon).", "r²SCAN single point with band energies, 4 runs (spin-polarised): from 9 s (23 atoms, 12 k-points, bands at 1 k-point) to 23 min (138 atoms, 9 k-points, bands at 14 k-points, cell with vacuum) on 16 vCPUs, summing to 35 min.", "HSE06 single point with band energies (23 atoms, 12 k-points, bands at 4 k-points, spin-polarised): 90 s on 16 vCPUs (AMD EPYC).", "HSE06 single point (46 atoms, 6 k-points, spin-polarised, cell with vacuum): 13 min on 16 vCPUs (Intel Xeon).", "HSE06 single point (92 atoms, 4 k-points, spin-polarised, cell with vacuum): 29 min on 32 vCPUs (Intel Xeon).", "Together these used 571 vCPU-hours.", "These runs were for 8 cuts of its faces together."]}}